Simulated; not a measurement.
{"subject": "Segregation of Si to the (10-13)[1-210] symmetric tilt boundary of Ru (hcp)", "series": ["Guests at the (10-13)[1-210] symmetric tilt boundary of Ru (hcp), in which the guest changes", "Si at the grain boundaries of Ru (hcp), in which the boundary changes", "Si at the (10-13)[1-210] symmetric tilt boundary of hcp metals, in which the host changes"], "method": "Plane-wave PAW r²SCAN, at a cutoff of 450 eV, with no spin–orbit coupling, zero-point energy or entropy. The periodic cell has 132 sites and one guest for every 0.67 nm² of the boundary, 8.1 Å from its images. Its size is fixed, and its second boundary, whose atoms are held, is 13.5 Å away. The learned potential PET-MAD proposed forms at the boundary from 62 starts. r²SCAN relaxed 8 of those forms, mostly the likeliest to be lowest. The perfect crystal, in a cell of 96 sites, was searched likewise. The starts had the guest both on sites and in holes, and an atom that it replaces goes to the perfect crystal. A guest beside a vacancy wasn't tried, and a large one may lie lower there. Relaxations ran to 0.015 eV/Å, looser than the program's default, on 6 k-points with a Gaussian smearing of 0.25 eV. Each energy is a single point on 30 k-points, at a smearing of 0.15 eV, with a search for lower electronic states, extrapolated to no smearing. In those the program solves a few k-points and interpolates to the rest, which isn't its default, and the search's trials take a coarser mesh. The other cells' meshes are about as dense. The other methods are such single points on r²SCAN's lowest structures, scaled to their own volume of Ru: PBEsol (360 eV, lengths × 0.9954) and RPBE (360 eV, lengths × 1.0116). Neighbours are an element's atoms up to 1.25 times as far as its nearest. A segregation energy is a form's energy less that of the guest's lowest form in the perfect crystal, so a negative one means that the boundary binds it. Whether the guest would dissolve or precipitate isn't tested.", "known_errors": "In our tests on 14 cases in metals, twice the area moved the lowest segregation energy by 0.04 eV on average (6% of the mean size, and at most 0.20 eV), and the change in the work of separation by 0.05 eV on average (5% of the mean size, and at most 0.39 eV). Harder searches on other potentials found a form over 0.05 eV lower, in the bulk or at the boundary, in none of 40 random cases, and on the faces in 1 of 40.", "lab_check": "This sort missed its lab check, of segregation energies in metals. Differences between guests' enthalpies in one metal were off by 0.43 eV, or 139% of their measured size. The median of three of our higher-energy boundaries stood for a polycrystal. Ours is the lowest site's energy at 0 K, while a measurement is made hot, and averages over many sites.", "clean_boundary": {"method": "r²SCAN", "crystal": "hcp", "disorientation_deg": 62.47, "energy_J_m2": 0.772, "excess_volume_A": 0.11, "work_of_separation_J_m2": 5.85, "roomiest_hole_radius_A": 2.06, "roomiest_hole_radius_in_the_bulk_A": 1.89, "repeat_in_coincidence_cells": 1, "found_by": "A search of 1,768 trials on interatomic potentials, ranked by the learned PET-MAD, varied the grains' slide, the boundary's number of atoms and its repeat, at the crystal's composition. r²SCAN relaxed the lowest candidates, and this is the lowest of those that ended soundly, or the simplest that ties with it."}, "in_the_perfect_crystal": [{"form": "in place of Ru", "r²SCAN": {"site_without_the_guest": {"neighbours": "12 Ru at a mean 2.67 Å", "Voronoi_volume_A3": 13.5}, "guest_to_neighbours_A": {"Ru": [2.64, 2.64, 2.64, 2.64, 2.64, 2.64, 2.71, 2.71, 2.71, 2.71, 2.71, 2.71]}, "guest_Voronoi_volume_A3": 13.5, "largest_move_of_the_host_A": 0.02, "guest_Bader_charge_e": 0.35}}], "at_the_boundary": [{"form": "in place of Ru, 1.3 Å from the plane", "such_places_per_nm2": 9.0, "r²SCAN": {"site_without_the_guest": {"neighbours": "11 Ru at a mean 2.65 Å", "Voronoi_volume_A3": 13.8}, "guest_to_neighbours_A": {"Ru": [2.45, 2.55, 2.59, 2.59, 2.64, 2.64, 2.73, 2.75, 2.75, 2.77, 2.77]}, "guest_Voronoi_volume_A3": 13.8, "largest_move_of_the_host_A": 0.07, "guest_Bader_charge_e": 0.38, "segregation_energy_eV": -0.7}}, {"form": "in place of Ru, on the plane (the tightest site)", "such_places_per_nm2": 4.5, "r²SCAN": {"site_without_the_guest": {"neighbours": "12 Ru at a mean 2.67 Å", "Voronoi_volume_A3": 13.4}, "guest_to_neighbours_A": {"Ru": [2.58, 2.58, 2.61, 2.61, 2.61, 2.61, 2.72, 2.73, 2.73, 2.73, 2.78, 2.78]}, "guest_Voronoi_volume_A3": 13.4, "largest_move_of_the_host_A": 0.08, "guest_Bader_charge_e": 0.33, "segregation_energy_eV": -0.33}}, {"form": "in place of Ru, 2.3 Å from the plane", "such_places_per_nm2": 9.0, "r²SCAN": {"site_without_the_guest": {"neighbours": "12 Ru at a mean 2.69 Å", "Voronoi_volume_A3": 13.7}, "guest_to_neighbours_A": {"Ru": [2.56, 2.65, 2.65, 2.7, 2.71, 2.71, 2.71, 2.71, 2.73, 2.73, 2.74, 2.75]}, "guest_Voronoi_volume_A3": 13.8, "largest_move_of_the_host_A": 0.04, "guest_Bader_charge_e": 0.29, "segregation_energy_eV": -0.11}}, {"form": "in place of Ru, on the plane (the roomiest site)", "such_places_per_nm2": 4.5, "r²SCAN": {"site_without_the_guest": {"neighbours": "12 Ru at a mean 2.73 Å", "Voronoi_volume_A3": 14.6}, "guest_to_neighbours_A": {"Ru": [2.7, 2.7, 2.7, 2.7, 2.73, 2.73, 2.74, 2.74, 2.75, 2.75, 2.78, 2.78]}, "guest_Voronoi_volume_A3": 14.7, "largest_move_of_the_host_A": 0.05, "guest_Bader_charge_e": 0.26, "segregation_energy_eV": -0.1}}, {"form": "in place of Ru, 1.3 Å from the plane", "such_places_per_nm2": 9.0, "r²SCAN": {"site_without_the_guest": {"neighbours": "12 Ru at a mean 2.69 Å", "Voronoi_volume_A3": 13.7}, "guest_to_neighbours_A": {"Ru": [2.61, 2.65, 2.65, 2.65, 2.65, 2.66, 2.71, 2.71, 2.73, 2.73, 2.79, 2.79]}, "guest_Voronoi_volume_A3": 13.8, "largest_move_of_the_host_A": 0.03, "guest_Bader_charge_e": 0.33, "segregation_energy_eV": -0.04}}, {"form": "in place of Ru, 3.6 Å from the plane", "such_places_per_nm2": 9.0, "r²SCAN": {"site_without_the_guest": {"neighbours": "12 Ru at a mean 2.68 Å", "Voronoi_volume_A3": 13.6}, "guest_to_neighbours_A": {"Ru": [2.61, 2.62, 2.63, 2.65, 2.65, 2.66, 2.72, 2.73, 2.73, 2.73, 2.74, 2.75]}, "guest_Voronoi_volume_A3": 13.7, "largest_move_of_the_host_A": 0.03, "guest_Bader_charge_e": 0.32, "segregation_energy_eV": 0.03}}], "lowest_form": {"segregation_energy_eV": {"r²SCAN": -0.7, "PBEsol": -0.72, "RPBE": -0.66}, "agreement": "The methods agree on the sign. In r²SCAN, PBEsol and RPBE the boundary binds the guest. They span 0.06 eV, or 8% of the largest."}, "cohesion": {"method": "The cell is parted at the weakest cut that was found for the clean boundary (others may be as weak) by 13 Å of vacuum, with a dipole correction, and relaxed. The change in the work of separation is the guest's energy on the faces less that in its lowest form at the boundary (Rice and Wang's measure), so a positive one strengthens it and a negative one embrittles it. This is ideal brittle parting, with no plasticity, and it matters only as far as the guest gathers there. r²SCAN relaxed 3 of the potential's forms on the faces.", "lab_check": "This sort passed its lab check, of the sign of a guest's effect on cohesion in metals. Most of those measurements are loose, and the size of the change is unchecked.", "doubts": ["Some of these results are doubtful; see the notes after them."], "with_the_guest_in_its_lowest_form_on_or_just_under_either_face": {"form": "in place of Ru, in the outermost plane of a face", "r²SCAN": {"site_without_the_guest": {"neighbours": "7 Ru at a mean 2.60 Å"}, "guest_to_neighbours_A": {"Ru": [2.46, 2.56, 2.56, 2.57, 2.57, 2.72, 2.72]}, "largest_move_of_the_host_A": 0.06, "guest_Bader_charge_e": 0.19, "change_in_work_function_eV": 0.0, "segregation_energy_eV": -1.59}, "change_in_work_of_separation_eV_per_guest": {"r²SCAN": -0.89, "PBEsol": -0.9, "RPBE": -0.78}, "at_this_coverage": {"r²SCAN": {"J_m2": -0.21, "percent_of_the_clean_work": -3.7}}, "agreement": "The methods agree on the sign. In r²SCAN, PBEsol and RPBE it lowers the work of separation of the boundary. They span 0.12 eV, or 13% of the largest."}, "with_the_guest_left_where_that_cut_finds_it": "the same form", "notes_on_the_results": {"doubts": ["In r²SCAN, on the faces, the cell without the guest is magnetic, which may be an artefact."]}}, "structure": {"about": "The lowest form at the boundary, relaxed in r²SCAN, in Å, from the guest outwards. The boundary is normal to z.", "cell": [[8.112, 0.0, 0.0], [4.056, 8.217, 0.0], [0.0, 0.0, 26.949]], "atoms": "Si 0.00 0.00 0.00; Ru 0.00 0.06 2.45; Ru 0.00 -0.17 -2.54; Ru 1.37 -1.93 -1.05; Ru -1.37 -1.93 -1.05; Ru 1.35 1.83 -1.35; Ru -1.35 1.83 -1.35; Ru 0.00 -2.40 1.29; Ru -2.75 0.07 0.01; Ru 2.75 0.07 0.02; Ru 1.36 2.05 1.28; Ru -1.37 2.05 1.28; Ru 2.71 0.06 2.52; Ru -2.71 0.06 2.52; Ru 2.70 -0.19 -2.57; Ru -2.70 -0.19 -2.57; Ru 2.71 -2.41 1.27; Ru -2.72 -2.41 1.27; Ru 0.00 3.86 -0.06; Ru 0.00 2.27 -3.53; Ru 1.35 -1.95 3.58; Ru -1.35 -1.95 3.58; Ru 1.35 1.81 3.87; Ru -1.35 1.81 3.87; Ru 1.35 -2.18 -3.73; Ru -1.35 -2.18 -3.73; Ru 0.00 -3.94 -2.30; Ru -4.06 -1.94 -1.04; Ru 4.05 1.84 -1.35; Ru 0.00 3.87 2.60; Ru 4.05 2.04 1.26; Ru 2.71 3.88 -0.06; Ru 1.35 0.26 -4.77; Ru -1.35 0.26 -4.77; Ru 2.70 2.27 -3.55; Ru -2.70 2.27 -3.55; Ru 0.00 -0.20 5.08; Ru -2.70 -3.94 -2.31; Ru 2.70 3.86 2.59; Ru -4.06 -1.95 3.60; Ru 2.70 -0.20 5.11; Ru -2.70 -0.20 5.11; Ru 4.05 1.82 3.88; Ru -4.06 -2.19 -3.72; Ru 0.00 -1.74 -5.97; Ru 0.00 -3.96 4.83; Ru 4.06 0.25 -4.75; Ru 0.00 2.25 6.08; Ru 0.00 2.04 -6.16; Ru 1.35 4.04 -4.96; Ru -1.35 4.04 -4.96; Ru 5.40 3.88 -0.06; Ru 1.35 -2.20 6.26; Ru -1.35 -2.20 6.26; Ru 2.70 -1.74 -5.98; Ru -2.71 -1.74 -5.98; Ru -2.71 -3.97 4.84; Ru 2.70 2.25 6.08; Ru -2.70 2.25 6.08; Ru 2.70 2.04 -6.16; Ru -2.71 2.03 -6.16; Ru -5.42 -3.94 -2.31; Ru 5.41 3.86 2.59; Ru 1.35 0.24 7.29; Ru -1.35 0.24 7.29; Ru 1.35 0.03 -7.39; Ru -1.36 0.03 -7.39; Ru 4.05 4.04 -4.96; Ru -4.06 -2.20 6.27; Ru 1.35 -3.73 -7.21; Ru -1.35 -3.73 -7.21; Ru -5.41 -3.96 4.84; Ru 4.06 0.24 7.29; Ru 4.05 0.03 -7.38; Ru -1.35 4.03 7.49; Ru 1.35 4.03 7.49; Ru 0.00 -1.75 8.51; Ru 1.35 2.49 -8.36; Ru -1.35 2.49 -8.36; Ru 0.00 -1.97 -8.63; Ru 0.00 2.03 8.71; Ru -4.06 -3.74 -7.19; Ru 2.70 -1.75 8.51; Ru -2.71 -1.75 8.51; Ru 2.70 -1.97 -8.63; Ru -2.71 -1.97 -8.63; Ru 2.70 2.03 8.71; Ru -2.71 2.03 8.71; Ru 4.05 4.03 7.49; Ru 0.00 0.46 -9.59; Ru 4.05 2.49 -8.36; Ru 2.70 0.46 -9.59; Ru -2.71 0.46 -9.59; Ru 1.35 0.02 9.92; Ru -1.35 0.02 9.92; Ru 1.35 -3.74 9.74; Ru -1.35 -3.74 9.74; Ru 4.05 0.02 9.92; Ru 1.35 -4.00 -9.88; Ru -1.36 -4.00 -9.88; Ru 1.35 -1.59 -10.88; Ru -1.35 -1.59 -10.88; Ru -4.06 -3.74 9.74; Ru 1.35 2.21 -10.95; Ru -1.35 2.21 -10.95; Ru -1.35 2.48 10.90; Ru 1.35 2.48 10.90; Ru 0.00 -1.98 11.17; Ru -4.06 -3.99 -9.88; Ru 2.70 -1.98 11.17; Ru -2.71 -1.98 11.17; Ru -4.06 -1.59 -10.88; Ru 4.05 2.21 -10.95; Ru 4.05 2.48 10.90; Ru 0.00 0.46 12.12; Ru 0.00 0.24 -12.21; Ru 2.70 0.46 12.12; Ru -2.71 0.46 12.12; Ru 2.70 0.24 -12.21; Ru -2.71 0.24 -12.21; Ru 0.00 -3.53 -12.21; Ru -2.71 -3.53 -12.21; Ru 1.35 -4.00 12.42; Ru -1.36 -4.00 12.42; Ru 1.35 -1.59 13.41; Ru -1.35 -1.59 13.41; Ru -4.06 -4.00 12.42; Ru 1.35 2.21 -13.46; Ru -1.35 2.21 -13.46; Ru -5.41 -3.53 -12.21; Ru -4.06 -1.59 13.41; Ru 4.05 2.21 -13.46"}, "run_times": ["relaxations with the learned potential PET-MAD, which propose the guest's sites, 3 runs (96 to 132 atoms): 144 to 221 s each on 16 vCPUs (AMD EPYC, Intel Xeon).", "r²SCAN relaxation, 14 runs (96 to 133 atoms): 79 to 2,644 s each on 8 vCPUs (AMD EPYC, Intel Xeon).", "r²SCAN single point, with a search for lower electronic states, in the DFT code, 2 runs (96 atoms): 659 to 755 s each on 8 vCPUs (AMD EPYC).", "PBEsol stresses of the perfect crystal, for its lattice, in the DFT code (2 atoms): 13 s on 16 vCPUs (AMD EPYC).", "PBEsol single point, with a search for lower electronic states, in the DFT code, 2 runs (96 atoms): 295 to 334 s each on 8 vCPUs (AMD EPYC).", "RPBE stresses of the perfect crystal, for its lattice, in the DFT code (2 atoms): 13 s on 16 vCPUs (AMD EPYC).", "RPBE single point, with a search for lower electronic states, in the DFT code, 2 runs (96 atoms): 255 to 441 s each on 8 vCPUs (AMD EPYC).", "r²SCAN single point, with a search for lower electronic states, in the DFT code, 7 runs (132 atoms): 793 to 2,110 s each on 16 vCPUs (AMD EPYC, Intel Xeon).", "PBEsol single point, with a search for lower electronic states, in the DFT code (132 atoms): 614 s on 16 vCPUs (Intel Xeon).", "PBEsol single point, with a search for lower electronic states, in the DFT code, 2 runs (132 atoms): 26 to 39 s each on one H200.", "RPBE single point, with a search for lower electronic states, in the DFT code (132 atoms): 640 s on 16 vCPUs (Intel Xeon).", "RPBE single point, with a search for lower electronic states, in the DFT code, 2 runs (132 atoms): 26 to 37 s each on one H200.", "r²SCAN relaxation, 4 runs (132 to 133 atoms): 282 to 1,104 s each on 16 vCPUs (AMD EPYC, Intel Xeon).", "r²SCAN single point, with a search for lower electronic states, in the DFT code (132 atoms): 282 s on one H200.", "r²SCAN single point, with a search for lower electronic states, in the DFT code, 2 runs (132 atoms): 2,301 to 3,807 s each on 32 vCPUs (AMD EPYC, Intel Xeon).", "PBEsol single point, with a search for lower electronic states, in the DFT code (132 atoms): 41 s on one H100.", "RPBE single point, with a search for lower electronic states, in the DFT code (132 atoms): 44 s on one H100."]}